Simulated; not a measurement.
{"series": "Thermal ALD on C54-TiSi₂(131) with SiCl4 and then H2", "what_changes": "the metal's precursor", "about": "These values are gathered from the members' own records, and the series may have further members that aren't given here. A pair of members is compared in the methods that have both. The methods disagree on it if two put it in opposite orders, each by more than any stated margin, and it's otherwise too close to tell if one is within that margin. Signs are counted likewise. A percentage is null where the mean size is within the margin. Agreement between methods doesn't show that they're right.", "quantities": [{"quantity": "the lowest temperature at which the film grows, limited or not, in K", "methods_and_checks": ["Our own mean-field simulations of thermal ALD on one face of the film, every 25 °C from 50 to 650 °C, with rate constants from plane-wave DFT: rev-vdW-DF2's structures and vibrations, and each functional's single points. Doses are 10 Pa of the precursor for 2 s and 100 Pa of each co-reactant for 10 s. optB88-vdW is close kin to rev-vdW-DF2, and RPBE has no dispersion, which can give a molecule a false barrier to landing. The model has only the film's own surface and buries free carbon only where a quantity says so, so it can miss the decomposition that ends a real window. It assumes that by-products never return, so that an uphill cycle can run, that a dose of Si or B limits itself, and that just one layer of a compound film can react in a cycle, and mixes freely. It also assumes that H and a co-reactant's own species don't crowd the precursor's, though in DFT's layers they do. Many windows rest on that, so a note gives rev-vdW-DF2's value with shared crowding where it differs. Each cycle has its own list of steps, whose choice can change a carbon-bearing precursor's growth hundreds of times, and decide whether there is any. A full layer can jam, since a step's products need their whole size in it, which can give a false lack of growth. Growth can be very sensitive to those sizes: making one residue 7% smaller cut one cycle's a hundredfold, and giving fragments that differ only in H their own sizes, in place of one, moved some onsets by over 200 K, in several functionals alike. Growth counts as the film's where it's near its composition, the precursor doesn't go on depositing with its residues, and no one foreign solid stays favoured, with over one atom a nm² of its foreign elements on the face, through all the doses (in unlimited growth, the precursor's) of the last cycle, or of most of the last ones where they swing. One usually is after some dose, so a real film may be impure. Growth doesn't count as self-limited where a longer dose of the precursor, or of a co-reactant with Al or Zn, was found to raise the deposit steeply, to several layers. All four functionals put every checked deposition from a halide, a carbonyl or RuO4 too far uphill, by about half of its enthalpy's mean size, so a lack of growth, or etching, may be false even where they agree. This model missed our pass mark against published processes (70% of each outcome right, and temperatures within 50 K, better than guessing their median and 75% in order). So did an earlier version, whose cases guided its changes. It ran at its own doses, on flat faces, and is fitted to no case, but wasn't built blind to any. Growth counted, self-limited or not, at any temperature that the paper tried, unless one foreign solid stayed favoured. The figures are rev-vdW-DF2's. Its new cases are too few for a pass. Of 6 processes that grew the metal, it grew it in 3, but all of those are just old cases with one more dose. In 6 that grew an oxide or a nitride, it grew no metal, but nothing else either. For 7 precursors, its temperatures of decomposition were a mean 219 K from the published ones (42% of the absolute temperature; +162 K with its sign), or 120 K (23%; +40 K) if their carbon can become graphite, against 85 K for guessing their median. Many of the published ones are only upper bounds, and one is disputed. On the old cases, which are no test of the changes, it grew the metal in 19 of the 24 that did (RPBE in 4, and rev-vdW-DF2 in 2 if every adsorbate crowds every other), and wrongly in 3 of the 11 that didn't. It was off by 78 K (16%; +58 K) in 18 lowest reported temperatures of growth, against 47 K for guessing, and by 267 K (50%; +255 K) in 8 of decomposition, or 126 K (24%; +37 K) with graphite, against 86 K. Temperatures outside 50 to 650 °C count as those ends, and without graphite 9 of the 15 precursors didn't decompose below 650 °C. Most of the processes that grew the metal burn the ligands of Ru, Rh or Ir, and none confirms the model's growth from a chloride, or of a silicide or an aluminide. The model also missed our pass mark on published processes for Co, Cu, Ni, Pt, W and four nitrides, with no silicide or aluminide among them. They were listed beforehand, but the model was then changed after runs on closely related cycles, and a few weren't calculated. In rev-vdW-DF2 it grew the metal in 13 of 15 that did (7 if every adsorbate crowds every other, and 4 in RPBE), though two of those were only a Cu precursor's own decomposition. The count stayed at 13 until more of nitrogen's steps were added, which made it 14, but that came after these results had been seen, so the gain is no test. It grew the metal in just 2 of 12 more that had been set aside as poorer tests. It grew a conducting nitride in 2 of 10 that did, and only from 450 °C. Of 28 that gave an oxide, another nitride or nothing, it wrongly grew the conductor in 11 (4 with that crowding), and nothing in 14. With O₂ or O₃ as the only co-reactant, all 12 processes of Co, Cu, Ni and W really gave oxides, but it gave the metal in 7. It was off by a mean 122 K (23% of the absolute temperature; +89 K with its sign) in 11 lowest reported temperatures of growth, most of all on the nitrides, against 79 K for guessing their median. In 11 temperatures of decomposition, many only bounds and none on Cu or Ni, it was off by 264 K (51%; +264 K), or 135 K (26%; +84 K) with graphite, against 66 K. Those figures count as 650 °C the 2 that didn't grow below that, and the 7 that didn't decompose (1 with graphite)."], "members": [{"member": "Ti(C6H6)2", "note": "None up to 923 K in rev-vdW-DF2, optB88-vdW and RPBE. The cycles already deposit from 723 K in rev-vdW-DF2 (solid TiC), and only the favouring of that solid keeps this from counting. How much of it would form wasn't calculated. The precursor's carbon has no sink in the model's main runs, so any that stays shuts the face, and limits the growth by assumption. A lack of deposition by the precursor alone, or a window's upper end, is therefore no sign that it's stable. In the other limit, if its carbon can also become graphite with no barrier, which may be too easy, the precursor alone first goes on depositing at 325 °C in rev-vdW-DF2. Only bare C atoms and chains become graphite, so any other fragments can jam the face, and delay that by over 100 K. ", "r²SCAN+rVV10": 823.0}, {"member": "Ti(CH3)2Cp2", "note": "None up to 923 K in rev-vdW-DF2, optB88-vdW and RPBE. The cycles already deposit from 623 K in rev-vdW-DF2 (solid C) and 648 K in r²SCAN+rVV10 (solid SiC), and only the favouring of that solid keeps this from counting. How much of it would form wasn't calculated. The precursor's carbon has no sink in the model's main runs, so any that stays shuts the face, and limits the growth by assumption. A lack of deposition by the precursor alone, or a window's upper end, is therefore no sign that it's stable. In the other limit, if its carbon can also become graphite with no barrier, which may be too easy, the precursor alone first goes on depositing at 375 °C in rev-vdW-DF2. Only bare C atoms and chains become graphite, so any other fragments can jam the face, and delay that by over 100 K. At 375 °C in rev-vdW-DF2; 375 °C in optB88-vdW the cycles don't settle, but swing, and their mean is given. Such swings need the model's uniform layer, and may not be real.", "r²SCAN+rVV10": 823.0}, {"member": "Ti(CH3)Cl3", "note": "None up to 923 K in rev-vdW-DF2, r²SCAN+rVV10, optB88-vdW and RPBE. Any metal from the precursor by itself grows at this compound face's rates, though it would soon cover the face, so such growth may be false. The precursor's carbon has no sink in the model's main runs, so any that stays shuts the face, and limits the growth by assumption. A lack of deposition by the precursor alone, or a window's upper end, is therefore no sign that it's stable. In the other limit, if its carbon can also become graphite with no barrier, which may be too easy, the precursor alone first goes on depositing at 275 °C in rev-vdW-DF2. Only bare C atoms and chains become graphite, so any other fragments can jam the face, and delay that by over 100 K. TiCl3 leaves as fast as its vapour pressure in the model allows at 175 to 225 °C in rev-vdW-DF2; 200 to 250 °C in r²SCAN+rVV10; 225 to 275 °C in optB88-vdW. That rate is an upper bound, and the pressure can be several powers of ten off, so any etching, onset or end of growth there is unsure. Growth counts as self-limited at 375 to 450 °C in optB88-vdW, but may not be saturated, since at up to 100 K less the deposit rises steeply with a longer dose. At 250 and 375 °C in r²SCAN+rVV10 the cycles don't settle, but swing, and their mean is given. Such swings need the model's uniform layer, and may not be real. Whether the film grows up to 400 °C in rev-vdW-DF2 is reversed if a metal atom can join or leave the film with one halogen, as at a kink. In rev-vdW-DF2 at 250 and 350 to 400 °C a dose converts or removes nearly all of the main solid in the one layer within reach, so with a deeper reach it might go on."}, {"member": "Ti(CH3CH(CH3)O)4", "note": "None up to 923 K in rev-vdW-DF2, r²SCAN+rVV10, optB88-vdW and RPBE. The cycles already deposit from 873 K in r²SCAN+rVV10 (solid SiO2), and only the favouring of that solid keeps this from counting. How much of it would form wasn't calculated. Any metal from the precursor by itself grows at this compound face's rates, though it would soon cover the face, so such growth may be false. The precursor's carbon has no sink in the model's main runs, so any that stays shuts the face, and limits the growth by assumption. A lack of deposition by the precursor alone, or a window's upper end, is therefore no sign that it's stable. In the other limit, if its carbon can also become graphite with no barrier, which may be too easy, the precursor alone first goes on depositing at 300 °C in rev-vdW-DF2. Only bare C atoms and chains become graphite, so any other fragments can jam the face, and delay that by over 100 K. Near or below the simulated amounts of O*, DFT's layers rebuild the face or react, so their saturation is unsure, and a real face may go on reacting."}, {"member": "Ti(N(CH3)2)2Cl2", "note": "None up to 923 K in rev-vdW-DF2, r²SCAN+rVV10, optB88-vdW and RPBE. With shared crowding, 898 K. The cycles already deposit from 648 K in rev-vdW-DF2 (solid TiN), 698 K in r²SCAN+rVV10 (solid TiN) and 673 K in optB88-vdW (solid TiN), and only the favouring of that solid keeps this from counting. How much of it would form wasn't calculated. Any metal from the precursor by itself grows at this compound face's rates, though it would soon cover the face, so such growth may be false. The precursor's carbon has no sink in the model's main runs, so any that stays shuts the face, and limits the growth by assumption. A lack of deposition by the precursor alone, or a window's upper end, is therefore no sign that it's stable. In the other limit, if its carbon can also become graphite with no barrier, which may be too easy, the precursor alone first goes on depositing at 500 °C in rev-vdW-DF2. Only bare C atoms and chains become graphite, so any other fragments can jam the face, and delay that by over 100 K. Near or below the simulated amounts of N*, DFT's layers rebuild the face or react, so their saturation is unsure, and a real face may go on reacting."}, {"member": "Ti(N(CH3)2)3Cp", "note": "None up to 923 K in rev-vdW-DF2, r²SCAN+rVV10, optB88-vdW and RPBE. The cycles already deposit from 673 K in rev-vdW-DF2 (solid TiN) and 748 K in r²SCAN+rVV10 (solid Si3N4), and only the favouring of that solid keeps this from counting. How much of it would form wasn't calculated. As the precursor lands, a ligand already lets go of much of its hold on the metal, so its binding includes that, and its first barriers aren't those of the whole molecule. Whether a search finds such a form is partly chance, and can make similar precursors' binding differ by over 2 eV. The precursor's carbon has no sink in the model's main runs, so any that stays shuts the face, and limits the growth by assumption. A lack of deposition by the precursor alone, or a window's upper end, is therefore no sign that it's stable. In the other limit, if its carbon can also become graphite with no barrier, which may be too easy, the precursor alone first goes on depositing at 400 °C in rev-vdW-DF2. Only bare C atoms and chains become graphite, so any other fragments can jam the face, and delay that by over 100 K. Near or below the simulated amounts of N*, DFT's layers rebuild the face or react, so their saturation is unsure, and a real face may go on reacting."}, {"member": "Ti(N(CH3)2)4", "note": "None up to 923 K in rev-vdW-DF2, r²SCAN+rVV10, optB88-vdW and RPBE. With shared crowding, 873 K. The cycles already deposit from 723 K in rev-vdW-DF2 (solid TiN) and 773 K in r²SCAN+rVV10 (solid TiN), and only the favouring of that solid keeps this from counting. How much of it would form wasn't calculated. The precursor's carbon has no sink in the model's main runs, so any that stays shuts the face, and limits the growth by assumption. A lack of deposition by the precursor alone, or a window's upper end, is therefore no sign that it's stable. In the other limit, if its carbon can also become graphite with no barrier, which may be too easy, the precursor alone first goes on depositing at 375 °C in rev-vdW-DF2. Only bare C atoms and chains become graphite, so any other fragments can jam the face, and delay that by over 100 K. Near or below the simulated amounts of N*, DFT's layers rebuild the face or react, so their saturation is unsure, and a real face may go on reacting."}, {"member": "TiBr4", "note": "None up to 923 K in r²SCAN+rVV10, optB88-vdW and RPBE. With shared crowding, none. Up to 400 °C the film is etched as TiBr3 in only some functionals (400 °C in r²SCAN+rVV10; 325 to 400 °C in RPBE), so that may be their error.", "rev-vdW-DF2": 673.0}, {"member": "TiCl4", "note": "None up to 923 K in rev-vdW-DF2, r²SCAN+rVV10, optB88-vdW and RPBE. TiCl3 leaves as fast as its vapour pressure in the model allows at 200 to 225 °C in r²SCAN+rVV10. That rate is an upper bound, and the pressure can be several powers of ten off, so any etching, onset or end of growth there is unsure."}, {"member": "TiCpCl3", "note": "None up to 923 K in optB88-vdW and RPBE. With shared crowding, none. The cycles already deposit from 673 K in rev-vdW-DF2 (solid SiC), and only the favouring of that solid keeps this from counting. How much of it would form wasn't calculated. The precursor's carbon has no sink in the model's main runs, so any that stays shuts the face, and limits the growth by assumption. A lack of deposition by the precursor alone, or a window's upper end, is therefore no sign that it's stable. In the other limit, if its carbon can also become graphite with no barrier, which may be too easy, the precursor alone first goes on depositing at 425 °C in rev-vdW-DF2. Only bare C atoms and chains become graphite, so any other fragments can jam the face, and delay that by over 100 K. ", "rev-vdW-DF2": 698.0, "r²SCAN+rVV10": 723.0}, {"member": "TiF4", "note": "None up to 923 K in rev-vdW-DF2, r²SCAN+rVV10, optB88-vdW and RPBE. TiF3 leaves as fast as its vapour pressure in the model allows at 275 to 300 °C in rev-vdW-DF2; 375 to 425 °C in r²SCAN+rVV10; 325 to 350 °C in optB88-vdW. That rate is an upper bound, and the pressure can be several powers of ten off, so any etching, onset or end of growth there is unsure."}, {"member": "TiI4", "note": "None up to 923 K in r²SCAN+rVV10, optB88-vdW and RPBE. With shared crowding, none. Up to 400 °C the film is etched as TiI3 (which is assumed to be as volatile as TiBr3) in only some functionals (400 °C in r²SCAN+rVV10; 325 to 400 °C in RPBE), so that may be their error. Whether the film grows up to 400 °C in rev-vdW-DF2 is reversed if a metal atom can join or leave the film with one halogen, as at a kink.", "rev-vdW-DF2": 698.0}]}, {"quantity": "the lowest temperature at which the precursor by itself goes on depositing its metal, or a carbide, nitride, oxide or phosphide of it, in K", "methods_and_checks": ["Our own mean-field simulations of thermal ALD on one face of the film, every 25 °C from 50 to 650 °C, with rate constants from plane-wave DFT: rev-vdW-DF2's structures and vibrations, and each functional's single points. Doses are 10 Pa of the precursor for 2 s and 100 Pa of each co-reactant for 10 s. optB88-vdW is close kin to rev-vdW-DF2, and RPBE has no dispersion, which can give a molecule a false barrier to landing. The model has only the film's own surface and buries free carbon only where a quantity says so, so it can miss the decomposition that ends a real window. It assumes that by-products never return, so that an uphill cycle can run, that a dose of Si or B limits itself, and that just one layer of a compound film can react in a cycle, and mixes freely. It also assumes that H and a co-reactant's own species don't crowd the precursor's, though in DFT's layers they do. Many windows rest on that, so a note gives rev-vdW-DF2's value with shared crowding where it differs. Each cycle has its own list of steps, whose choice can change a carbon-bearing precursor's growth hundreds of times, and decide whether there is any. A full layer can jam, since a step's products need their whole size in it, which can give a false lack of growth. Growth can be very sensitive to those sizes: making one residue 7% smaller cut one cycle's a hundredfold, and giving fragments that differ only in H their own sizes, in place of one, moved some onsets by over 200 K, in several functionals alike. Growth counts as the film's where it's near its composition, the precursor doesn't go on depositing with its residues, and no one foreign solid stays favoured, with over one atom a nm² of its foreign elements on the face, through all the doses (in unlimited growth, the precursor's) of the last cycle, or of most of the last ones where they swing. One usually is after some dose, so a real film may be impure. Growth doesn't count as self-limited where a longer dose of the precursor, or of a co-reactant with Al or Zn, was found to raise the deposit steeply, to several layers. All four functionals put every checked deposition from a halide, a carbonyl or RuO4 too far uphill, by about half of its enthalpy's mean size, so a lack of growth, or etching, may be false even where they agree. This model missed our pass mark against published processes (70% of each outcome right, and temperatures within 50 K, better than guessing their median and 75% in order). So did an earlier version, whose cases guided its changes. It ran at its own doses, on flat faces, and is fitted to no case, but wasn't built blind to any. Growth counted, self-limited or not, at any temperature that the paper tried, unless one foreign solid stayed favoured. The figures are rev-vdW-DF2's. Its new cases are too few for a pass. Of 6 processes that grew the metal, it grew it in 3, but all of those are just old cases with one more dose. In 6 that grew an oxide or a nitride, it grew no metal, but nothing else either. For 7 precursors, its temperatures of decomposition were a mean 219 K from the published ones (42% of the absolute temperature; +162 K with its sign), or 120 K (23%; +40 K) if their carbon can become graphite, against 85 K for guessing their median. Many of the published ones are only upper bounds, and one is disputed. On the old cases, which are no test of the changes, it grew the metal in 19 of the 24 that did (RPBE in 4, and rev-vdW-DF2 in 2 if every adsorbate crowds every other), and wrongly in 3 of the 11 that didn't. It was off by 78 K (16%; +58 K) in 18 lowest reported temperatures of growth, against 47 K for guessing, and by 267 K (50%; +255 K) in 8 of decomposition, or 126 K (24%; +37 K) with graphite, against 86 K. Temperatures outside 50 to 650 °C count as those ends, and without graphite 9 of the 15 precursors didn't decompose below 650 °C. Most of the processes that grew the metal burn the ligands of Ru, Rh or Ir, and none confirms the model's growth from a chloride, or of a silicide or an aluminide. The model also missed our pass mark on published processes for Co, Cu, Ni, Pt, W and four nitrides, with no silicide or aluminide among them. They were listed beforehand, but the model was then changed after runs on closely related cycles, and a few weren't calculated. In rev-vdW-DF2 it grew the metal in 13 of 15 that did (7 if every adsorbate crowds every other, and 4 in RPBE), though two of those were only a Cu precursor's own decomposition. The count stayed at 13 until more of nitrogen's steps were added, which made it 14, but that came after these results had been seen, so the gain is no test. It grew the metal in just 2 of 12 more that had been set aside as poorer tests. It grew a conducting nitride in 2 of 10 that did, and only from 450 °C. Of 28 that gave an oxide, another nitride or nothing, it wrongly grew the conductor in 11 (4 with that crowding), and nothing in 14. With O₂ or O₃ as the only co-reactant, all 12 processes of Co, Cu, Ni and W really gave oxides, but it gave the metal in 7. It was off by a mean 122 K (23% of the absolute temperature; +89 K with its sign) in 11 lowest reported temperatures of growth, most of all on the nitrides, against 79 K for guessing their median. In 11 temperatures of decomposition, many only bounds and none on Cu or Ni, it was off by 264 K (51%; +264 K), or 135 K (26%; +84 K) with graphite, against 66 K. Those figures count as 650 °C the 2 that didn't grow below that, and the 7 that didn't decompose (1 with graphite)."], "members": [{"member": "Ti(C6H6)2", "note": "No temperature can be given in rev-vdW-DF2, r²SCAN+rVV10, optB88-vdW and RPBE. The precursor's carbon has no sink in the model's main runs, so any that stays shuts the face, and limits the growth by assumption. A lack of deposition by the precursor alone, or a window's upper end, is therefore no sign that it's stable. In the other limit, if its carbon can also become graphite with no barrier, which may be too easy, the precursor alone first goes on depositing at 325 °C in rev-vdW-DF2. Only bare C atoms and chains become graphite, so any other fragments can jam the face, and delay that by over 100 K."}, {"member": "Ti(CH3)2Cp2", "note": "No temperature can be given in rev-vdW-DF2, r²SCAN+rVV10, optB88-vdW and RPBE. The precursor's carbon has no sink in the model's main runs, so any that stays shuts the face, and limits the growth by assumption. A lack of deposition by the precursor alone, or a window's upper end, is therefore no sign that it's stable. In the other limit, if its carbon can also become graphite with no barrier, which may be too easy, the precursor alone first goes on depositing at 375 °C in rev-vdW-DF2. Only bare C atoms and chains become graphite, so any other fragments can jam the face, and delay that by over 100 K."}, {"member": "Ti(CH3)Cl3", "note": "No temperature can be given in rev-vdW-DF2 and r²SCAN+rVV10. With shared crowding, 523 K. Any metal from the precursor by itself grows at this compound face's rates, though it would soon cover the face, so such growth may be false. The precursor's carbon has no sink in the model's main runs, so any that stays shuts the face, and limits the growth by assumption. A lack of deposition by the precursor alone, or a window's upper end, is therefore no sign that it's stable. In the other limit, if its carbon can also become graphite with no barrier, which may be too easy, the precursor alone first goes on depositing at 275 °C in rev-vdW-DF2. Only bare C atoms and chains become graphite, so any other fragments can jam the face, and delay that by over 100 K. TiCl3 leaves as fast as its vapour pressure in the model allows at 200 to 225 °C in r²SCAN+rVV10; 225 to 250 °C in optB88-vdW. That rate is an upper bound, and the pressure can be several powers of ten off, so any etching, onset or end of growth there is unsure.", "optB88-vdW": 573.0, "RPBE": 598.0}, {"member": "Ti(CH3CH(CH3)O)4", "note": "No temperature can be given in rev-vdW-DF2 and r²SCAN+rVV10. With shared crowding, 823 K. Any metal from the precursor by itself grows at this compound face's rates, though it would soon cover the face, so such growth may be false. The precursor's carbon has no sink in the model's main runs, so any that stays shuts the face, and limits the growth by assumption. A lack of deposition by the precursor alone, or a window's upper end, is therefore no sign that it's stable. In the other limit, if its carbon can also become graphite with no barrier, which may be too easy, the precursor alone first goes on depositing at 300 °C in rev-vdW-DF2. Only bare C atoms and chains become graphite, so any other fragments can jam the face, and delay that by over 100 K. Near or below the simulated amounts of O*, DFT's layers rebuild the face or react, so their saturation is unsure, and a real face may go on reacting.", "optB88-vdW": 898.0, "RPBE": 573.0}, {"member": "Ti(N(CH3)2)2Cl2", "note": "No temperature can be given in RPBE. With shared crowding, 823 K. Any metal from the precursor by itself grows at this compound face's rates, though it would soon cover the face, so such growth may be false. The precursor's carbon has no sink in the model's main runs, so any that stays shuts the face, and limits the growth by assumption. A lack of deposition by the precursor alone, or a window's upper end, is therefore no sign that it's stable. In the other limit, if its carbon can also become graphite with no barrier, which may be too easy, the precursor alone first goes on depositing at 500 °C in rev-vdW-DF2. Only bare C atoms and chains become graphite, so any other fragments can jam the face, and delay that by over 100 K. Near or below the simulated amounts of N*, DFT's layers rebuild the face or react, so their saturation is unsure, and a real face may go on reacting.", "rev-vdW-DF2": 773.0, "r²SCAN+rVV10": 848.0, "optB88-vdW": 823.0}, {"member": "Ti(N(CH3)2)3Cp", "note": "No temperature can be given in rev-vdW-DF2, r²SCAN+rVV10, optB88-vdW and RPBE. As the precursor lands, a ligand already lets go of much of its hold on the metal, so its binding includes that, and its first barriers aren't those of the whole molecule. Whether a search finds such a form is partly chance, and can make similar precursors' binding differ by over 2 eV. The precursor's carbon has no sink in the model's main runs, so any that stays shuts the face, and limits the growth by assumption. A lack of deposition by the precursor alone, or a window's upper end, is therefore no sign that it's stable. In the other limit, if its carbon can also become graphite with no barrier, which may be too easy, the precursor alone first goes on depositing at 400 °C in rev-vdW-DF2. Only bare C atoms and chains become graphite, so any other fragments can jam the face, and delay that by over 100 K. Near or below the simulated amounts of N*, DFT's layers rebuild the face or react, so their saturation is unsure, and a real face may go on reacting."}, {"member": "Ti(N(CH3)2)4", "note": "No temperature can be given in rev-vdW-DF2, r²SCAN+rVV10, optB88-vdW and RPBE. The precursor's carbon has no sink in the model's main runs, so any that stays shuts the face, and limits the growth by assumption. A lack of deposition by the precursor alone, or a window's upper end, is therefore no sign that it's stable. In the other limit, if its carbon can also become graphite with no barrier, which may be too easy, the precursor alone first goes on depositing at 375 °C in rev-vdW-DF2. Only bare C atoms and chains become graphite, so any other fragments can jam the face, and delay that by over 100 K. Near or below the simulated amounts of N*, DFT's layers rebuild the face or react, so their saturation is unsure, and a real face may go on reacting."}, {"member": "TiBr4", "note": "None up to 923 K in rev-vdW-DF2, r²SCAN+rVV10, optB88-vdW and RPBE."}, {"member": "TiCl4", "note": "None up to 923 K in rev-vdW-DF2, r²SCAN+rVV10, optB88-vdW and RPBE. "}, {"member": "TiCpCl3", "note": "No temperature can be given in rev-vdW-DF2, r²SCAN+rVV10, optB88-vdW and RPBE. The precursor's carbon has no sink in the model's main runs, so any that stays shuts the face, and limits the growth by assumption. A lack of deposition by the precursor alone, or a window's upper end, is therefore no sign that it's stable. In the other limit, if its carbon can also become graphite with no barrier, which may be too easy, the precursor alone first goes on depositing at 425 °C in rev-vdW-DF2. Only bare C atoms and chains become graphite, so any other fragments can jam the face, and delay that by over 100 K."}, {"member": "TiF4", "note": "None up to 923 K in rev-vdW-DF2, r²SCAN+rVV10, optB88-vdW and RPBE. TiF3 leaves as fast as its vapour pressure in the model allows at 375 to 400 °C in r²SCAN+rVV10; 325 °C in optB88-vdW. That rate is an upper bound, and the pressure can be several powers of ten off, so any etching, onset or end of growth there is unsure."}, {"member": "TiI4", "note": "None up to 923 K in rev-vdW-DF2, r²SCAN+rVV10, optB88-vdW and RPBE."}], "agreement": {"all methods but RPBE": {"on_each_member's_sign": {"agree": 1, "disagree": 0}, "on_each_pair's_order": {"agree": 0, "disagree": 0}}, "all methods": {"on_each_member's_sign": {"agree": 3, "disagree": 0}, "on_each_pair's_order": {"agree": 0, "disagree": 0, "too_close_to_tell": 1}}, "RPBE against optB88-vdW": {"on_each_member's_sign": {"agree": 2, "disagree": 0}, "on_each_pair's_order": {"agree": 0, "disagree": 0, "too_close_to_tell": 1}, "mean_difference": -150.0, "mean_absolute_difference_as_percent_of_the_mean_size": 23.8, "mean_absolute_difference_in_changes_between_members_as_percent_of_their_mean_size": 107.7}}}, {"quantity": "the lowest temperature at which one dose of the precursor by itself leaves a C atom a nm² in broken ligands, in K", "methods_and_checks": ["Our own mean-field simulations of thermal ALD on one face of the film, every 25 °C from 50 to 650 °C, with rate constants from plane-wave DFT: rev-vdW-DF2's structures and vibrations, and each functional's single points. Doses are 10 Pa of the precursor for 2 s and 100 Pa of each co-reactant for 10 s. optB88-vdW is close kin to rev-vdW-DF2, and RPBE has no dispersion, which can give a molecule a false barrier to landing. The model has only the film's own surface and buries free carbon only where a quantity says so, so it can miss the decomposition that ends a real window. It assumes that by-products never return, so that an uphill cycle can run, that a dose of Si or B limits itself, and that just one layer of a compound film can react in a cycle, and mixes freely. It also assumes that H and a co-reactant's own species don't crowd the precursor's, though in DFT's layers they do. Many windows rest on that, so a note gives rev-vdW-DF2's value with shared crowding where it differs. Each cycle has its own list of steps, whose choice can change a carbon-bearing precursor's growth hundreds of times, and decide whether there is any. A full layer can jam, since a step's products need their whole size in it, which can give a false lack of growth. Growth can be very sensitive to those sizes: making one residue 7% smaller cut one cycle's a hundredfold, and giving fragments that differ only in H their own sizes, in place of one, moved some onsets by over 200 K, in several functionals alike. Growth counts as the film's where it's near its composition, the precursor doesn't go on depositing with its residues, and no one foreign solid stays favoured, with over one atom a nm² of its foreign elements on the face, through all the doses (in unlimited growth, the precursor's) of the last cycle, or of most of the last ones where they swing. One usually is after some dose, so a real film may be impure. Growth doesn't count as self-limited where a longer dose of the precursor, or of a co-reactant with Al or Zn, was found to raise the deposit steeply, to several layers. All four functionals put every checked deposition from a halide, a carbonyl or RuO4 too far uphill, by about half of its enthalpy's mean size, so a lack of growth, or etching, may be false even where they agree. This model missed our pass mark against published processes (70% of each outcome right, and temperatures within 50 K, better than guessing their median and 75% in order). So did an earlier version, whose cases guided its changes. It ran at its own doses, on flat faces, and is fitted to no case, but wasn't built blind to any. Growth counted, self-limited or not, at any temperature that the paper tried, unless one foreign solid stayed favoured. The figures are rev-vdW-DF2's. Its new cases are too few for a pass. Of 6 processes that grew the metal, it grew it in 3, but all of those are just old cases with one more dose. In 6 that grew an oxide or a nitride, it grew no metal, but nothing else either. For 7 precursors, its temperatures of decomposition were a mean 219 K from the published ones (42% of the absolute temperature; +162 K with its sign), or 120 K (23%; +40 K) if their carbon can become graphite, against 85 K for guessing their median. Many of the published ones are only upper bounds, and one is disputed. On the old cases, which are no test of the changes, it grew the metal in 19 of the 24 that did (RPBE in 4, and rev-vdW-DF2 in 2 if every adsorbate crowds every other), and wrongly in 3 of the 11 that didn't. It was off by 78 K (16%; +58 K) in 18 lowest reported temperatures of growth, against 47 K for guessing, and by 267 K (50%; +255 K) in 8 of decomposition, or 126 K (24%; +37 K) with graphite, against 86 K. Temperatures outside 50 to 650 °C count as those ends, and without graphite 9 of the 15 precursors didn't decompose below 650 °C. Most of the processes that grew the metal burn the ligands of Ru, Rh or Ir, and none confirms the model's growth from a chloride, or of a silicide or an aluminide. The model also missed our pass mark on published processes for Co, Cu, Ni, Pt, W and four nitrides, with no silicide or aluminide among them. They were listed beforehand, but the model was then changed after runs on closely related cycles, and a few weren't calculated. In rev-vdW-DF2 it grew the metal in 13 of 15 that did (7 if every adsorbate crowds every other, and 4 in RPBE), though two of those were only a Cu precursor's own decomposition. The count stayed at 13 until more of nitrogen's steps were added, which made it 14, but that came after these results had been seen, so the gain is no test. It grew the metal in just 2 of 12 more that had been set aside as poorer tests. It grew a conducting nitride in 2 of 10 that did, and only from 450 °C. Of 28 that gave an oxide, another nitride or nothing, it wrongly grew the conductor in 11 (4 with that crowding), and nothing in 14. With O₂ or O₃ as the only co-reactant, all 12 processes of Co, Cu, Ni and W really gave oxides, but it gave the metal in 7. It was off by a mean 122 K (23% of the absolute temperature; +89 K with its sign) in 11 lowest reported temperatures of growth, most of all on the nitrides, against 79 K for guessing their median. In 11 temperatures of decomposition, many only bounds and none on Cu or Ni, it was off by 264 K (51%; +264 K), or 135 K (26%; +84 K) with graphite, against 66 K. Those figures count as 650 °C the 2 that didn't grow below that, and the 7 that didn't decompose (1 with graphite)."], "members": [{"member": "Ti(C6H6)2", "note": "None up to 923 K in RPBE. Perhaps lower in rev-vdW-DF2, r²SCAN+rVV10 and optB88-vdW. The precursor's carbon has no sink in the model's main runs, so any that stays shuts the face, and limits the growth by assumption. A lack of deposition by the precursor alone, or a window's upper end, is therefore no sign that it's stable. In the other limit, if its carbon can also become graphite with no barrier, which may be too easy, the precursor alone first goes on depositing at 325 °C in rev-vdW-DF2. Only bare C atoms and chains become graphite, so any other fragments can jam the face, and delay that by over 100 K.", "rev-vdW-DF2": 323.0, "r²SCAN+rVV10": 323.0, "optB88-vdW": 323.0}, {"member": "Ti(CH3)2Cp2", "note": "Perhaps lower in rev-vdW-DF2, r²SCAN+rVV10, optB88-vdW and RPBE. The precursor's carbon has no sink in the model's main runs, so any that stays shuts the face, and limits the growth by assumption. A lack of deposition by the precursor alone, or a window's upper end, is therefore no sign that it's stable. In the other limit, if its carbon can also become graphite with no barrier, which may be too easy, the precursor alone first goes on depositing at 375 °C in rev-vdW-DF2. Only bare C atoms and chains become graphite, so any other fragments can jam the face, and delay that by over 100 K.", "rev-vdW-DF2": 323.0, "r²SCAN+rVV10": 323.0, "optB88-vdW": 323.0, "RPBE": 323.0}, {"member": "Ti(CH3)Cl3", "note": "Perhaps lower in rev-vdW-DF2, r²SCAN+rVV10, optB88-vdW and RPBE. Any metal from the precursor by itself grows at this compound face's rates, though it would soon cover the face, so such growth may be false. The precursor's carbon has no sink in the model's main runs, so any that stays shuts the face, and limits the growth by assumption. A lack of deposition by the precursor alone, or a window's upper end, is therefore no sign that it's stable. In the other limit, if its carbon can also become graphite with no barrier, which may be too easy, the precursor alone first goes on depositing at 275 °C in rev-vdW-DF2. Only bare C atoms and chains become graphite, so any other fragments can jam the face, and delay that by over 100 K. TiCl3 leaves as fast as its vapour pressure in the model allows at 200 to 225 °C in r²SCAN+rVV10; 225 to 250 °C in optB88-vdW. That rate is an upper bound, and the pressure can be several powers of ten off, so any etching, onset or end of growth there is unsure.", "rev-vdW-DF2": 323.0, "r²SCAN+rVV10": 323.0, "optB88-vdW": 323.0, "RPBE": 323.0}, {"member": "Ti(CH3CH(CH3)O)4", "note": "Perhaps lower in rev-vdW-DF2, r²SCAN+rVV10 and optB88-vdW. With shared crowding, 498 K. Any metal from the precursor by itself grows at this compound face's rates, though it would soon cover the face, so such growth may be false. The precursor's carbon has no sink in the model's main runs, so any that stays shuts the face, and limits the growth by assumption. A lack of deposition by the precursor alone, or a window's upper end, is therefore no sign that it's stable. In the other limit, if its carbon can also become graphite with no barrier, which may be too easy, the precursor alone first goes on depositing at 300 °C in rev-vdW-DF2. Only bare C atoms and chains become graphite, so any other fragments can jam the face, and delay that by over 100 K. Near or below the simulated amounts of O*, DFT's layers rebuild the face or react, so their saturation is unsure, and a real face may go on reacting.", "rev-vdW-DF2": 323.0, "r²SCAN+rVV10": 323.0, "optB88-vdW": 323.0, "RPBE": 648.0}, {"member": "Ti(N(CH3)2)2Cl2", "note": "Perhaps lower in rev-vdW-DF2, r²SCAN+rVV10, optB88-vdW and RPBE. Any metal from the precursor by itself grows at this compound face's rates, though it would soon cover the face, so such growth may be false. The precursor's carbon has no sink in the model's main runs, so any that stays shuts the face, and limits the growth by assumption. A lack of deposition by the precursor alone, or a window's upper end, is therefore no sign that it's stable. In the other limit, if its carbon can also become graphite with no barrier, which may be too easy, the precursor alone first goes on depositing at 500 °C in rev-vdW-DF2. Only bare C atoms and chains become graphite, so any other fragments can jam the face, and delay that by over 100 K. Near or below the simulated amounts of N*, DFT's layers rebuild the face or react, so their saturation is unsure, and a real face may go on reacting.", "rev-vdW-DF2": 323.0, "r²SCAN+rVV10": 323.0, "optB88-vdW": 323.0, "RPBE": 323.0}, {"member": "Ti(N(CH3)2)3Cp", "note": "None up to 923 K in RPBE. Perhaps lower in rev-vdW-DF2, r²SCAN+rVV10 and optB88-vdW. As the precursor lands, a ligand already lets go of much of its hold on the metal, so its binding includes that, and its first barriers aren't those of the whole molecule. Whether a search finds such a form is partly chance, and can make similar precursors' binding differ by over 2 eV. The precursor's carbon has no sink in the model's main runs, so any that stays shuts the face, and limits the growth by assumption. A lack of deposition by the precursor alone, or a window's upper end, is therefore no sign that it's stable. In the other limit, if its carbon can also become graphite with no barrier, which may be too easy, the precursor alone first goes on depositing at 400 °C in rev-vdW-DF2. Only bare C atoms and chains become graphite, so any other fragments can jam the face, and delay that by over 100 K. Near or below the simulated amounts of N*, DFT's layers rebuild the face or react, so their saturation is unsure, and a real face may go on reacting.", "rev-vdW-DF2": 323.0, "r²SCAN+rVV10": 323.0, "optB88-vdW": 323.0}, {"member": "Ti(N(CH3)2)4", "note": "None up to 923 K in RPBE. Perhaps lower in rev-vdW-DF2, r²SCAN+rVV10 and optB88-vdW. The precursor's carbon has no sink in the model's main runs, so any that stays shuts the face, and limits the growth by assumption. A lack of deposition by the precursor alone, or a window's upper end, is therefore no sign that it's stable. In the other limit, if its carbon can also become graphite with no barrier, which may be too easy, the precursor alone first goes on depositing at 375 °C in rev-vdW-DF2. Only bare C atoms and chains become graphite, so any other fragments can jam the face, and delay that by over 100 K. Near or below the simulated amounts of N*, DFT's layers rebuild the face or react, so their saturation is unsure, and a real face may go on reacting.", "rev-vdW-DF2": 323.0, "r²SCAN+rVV10": 323.0, "optB88-vdW": 323.0}, {"member": "TiCpCl3", "note": "With shared crowding, 573 K. The precursor's carbon has no sink in the model's main runs, so any that stays shuts the face, and limits the growth by assumption. A lack of deposition by the precursor alone, or a window's upper end, is therefore no sign that it's stable. In the other limit, if its carbon can also become graphite with no barrier, which may be too easy, the precursor alone first goes on depositing at 425 °C in rev-vdW-DF2. Only bare C atoms and chains become graphite, so any other fragments can jam the face, and delay that by over 100 K.", "rev-vdW-DF2": 423.0, "r²SCAN+rVV10": 473.0, "optB88-vdW": 423.0, "RPBE": 573.0}], "agreement": {"all methods but RPBE": {"on_each_member's_sign": {"agree": 8, "disagree": 0}, "on_each_pair's_order": {"agree": 7, "disagree": 0, "too_close_to_tell": 21}}, "all methods": {"on_each_member's_sign": {"agree": 8, "disagree": 0}, "on_each_pair's_order": {"agree": 6, "disagree": 1, "too_close_to_tell": 21}}, "r²SCAN+rVV10 against rev-vdW-DF2": {"on_each_member's_sign": {"agree": 8, "disagree": 0}, "on_each_pair's_order": {"agree": 7, "disagree": 0, "too_close_to_tell": 21}, "mean_difference": 6.25, "mean_absolute_difference_as_percent_of_the_mean_size": 1.9, "mean_absolute_difference_in_changes_between_members_as_percent_of_their_mean_size": null}, "optB88-vdW against rev-vdW-DF2": {"on_each_member's_sign": {"agree": 8, "disagree": 0}, "on_each_pair's_order": {"agree": 7, "disagree": 0, "too_close_to_tell": 21}, "mean_difference": 0.0, "mean_absolute_difference_as_percent_of_the_mean_size": 0.0, "mean_absolute_difference_in_changes_between_members_as_percent_of_their_mean_size": null}, "RPBE against rev-vdW-DF2": {"on_each_member's_sign": {"agree": 5, "disagree": 0}, "on_each_pair's_order": {"agree": 3, "disagree": 1, "too_close_to_tell": 6}, "mean_difference": 95.0, "mean_absolute_difference_as_percent_of_the_mean_size": 27.7, "mean_absolute_difference_in_changes_between_members_as_percent_of_their_mean_size": 400.0}}}, {"quantity": "the lowest temperature at which the precursor by itself goes on depositing if its carbon can also become graphite with no barrier, in K", "methods_and_checks": ["Our own mean-field simulations of thermal ALD on one face of the film, every 25 °C from 50 to 650 °C, with rate constants from plane-wave DFT: rev-vdW-DF2's structures and vibrations, and each functional's single points. Doses are 10 Pa of the precursor for 2 s and 100 Pa of each co-reactant for 10 s. optB88-vdW is close kin to rev-vdW-DF2, and RPBE has no dispersion, which can give a molecule a false barrier to landing. The model has only the film's own surface and buries free carbon only where a quantity says so, so it can miss the decomposition that ends a real window. It assumes that by-products never return, so that an uphill cycle can run, that a dose of Si or B limits itself, and that just one layer of a compound film can react in a cycle, and mixes freely. It also assumes that H and a co-reactant's own species don't crowd the precursor's, though in DFT's layers they do. Many windows rest on that, so a note gives rev-vdW-DF2's value with shared crowding where it differs. Each cycle has its own list of steps, whose choice can change a carbon-bearing precursor's growth hundreds of times, and decide whether there is any. A full layer can jam, since a step's products need their whole size in it, which can give a false lack of growth. Growth can be very sensitive to those sizes: making one residue 7% smaller cut one cycle's a hundredfold, and giving fragments that differ only in H their own sizes, in place of one, moved some onsets by over 200 K, in several functionals alike. Growth counts as the film's where it's near its composition, the precursor doesn't go on depositing with its residues, and no one foreign solid stays favoured, with over one atom a nm² of its foreign elements on the face, through all the doses (in unlimited growth, the precursor's) of the last cycle, or of most of the last ones where they swing. One usually is after some dose, so a real film may be impure. Growth doesn't count as self-limited where a longer dose of the precursor, or of a co-reactant with Al or Zn, was found to raise the deposit steeply, to several layers. All four functionals put every checked deposition from a halide, a carbonyl or RuO4 too far uphill, by about half of its enthalpy's mean size, so a lack of growth, or etching, may be false even where they agree. This model missed our pass mark against published processes (70% of each outcome right, and temperatures within 50 K, better than guessing their median and 75% in order). So did an earlier version, whose cases guided its changes. It ran at its own doses, on flat faces, and is fitted to no case, but wasn't built blind to any. Growth counted, self-limited or not, at any temperature that the paper tried, unless one foreign solid stayed favoured. The figures are rev-vdW-DF2's. Its new cases are too few for a pass. Of 6 processes that grew the metal, it grew it in 3, but all of those are just old cases with one more dose. In 6 that grew an oxide or a nitride, it grew no metal, but nothing else either. For 7 precursors, its temperatures of decomposition were a mean 219 K from the published ones (42% of the absolute temperature; +162 K with its sign), or 120 K (23%; +40 K) if their carbon can become graphite, against 85 K for guessing their median. Many of the published ones are only upper bounds, and one is disputed. On the old cases, which are no test of the changes, it grew the metal in 19 of the 24 that did (RPBE in 4, and rev-vdW-DF2 in 2 if every adsorbate crowds every other), and wrongly in 3 of the 11 that didn't. It was off by 78 K (16%; +58 K) in 18 lowest reported temperatures of growth, against 47 K for guessing, and by 267 K (50%; +255 K) in 8 of decomposition, or 126 K (24%; +37 K) with graphite, against 86 K. Temperatures outside 50 to 650 °C count as those ends, and without graphite 9 of the 15 precursors didn't decompose below 650 °C. Most of the processes that grew the metal burn the ligands of Ru, Rh or Ir, and none confirms the model's growth from a chloride, or of a silicide or an aluminide. The model also missed our pass mark on published processes for Co, Cu, Ni, Pt, W and four nitrides, with no silicide or aluminide among them. They were listed beforehand, but the model was then changed after runs on closely related cycles, and a few weren't calculated. In rev-vdW-DF2 it grew the metal in 13 of 15 that did (7 if every adsorbate crowds every other, and 4 in RPBE), though two of those were only a Cu precursor's own decomposition. The count stayed at 13 until more of nitrogen's steps were added, which made it 14, but that came after these results had been seen, so the gain is no test. It grew the metal in just 2 of 12 more that had been set aside as poorer tests. It grew a conducting nitride in 2 of 10 that did, and only from 450 °C. Of 28 that gave an oxide, another nitride or nothing, it wrongly grew the conductor in 11 (4 with that crowding), and nothing in 14. With O₂ or O₃ as the only co-reactant, all 12 processes of Co, Cu, Ni and W really gave oxides, but it gave the metal in 7. It was off by a mean 122 K (23% of the absolute temperature; +89 K with its sign) in 11 lowest reported temperatures of growth, most of all on the nitrides, against 79 K for guessing their median. In 11 temperatures of decomposition, many only bounds and none on Cu or Ni, it was off by 264 K (51%; +264 K), or 135 K (26%; +84 K) with graphite, against 66 K. Those figures count as 650 °C the 2 that didn't grow below that, and the 7 that didn't decompose (1 with graphite)."], "members": [{"member": "Ti(C6H6)2", "note": "No temperature can be given in RPBE. With shared crowding, 623 K. The precursor's carbon has no sink in the model's main runs, so any that stays shuts the face, and limits the growth by assumption. A lack of deposition by the precursor alone, or a window's upper end, is therefore no sign that it's stable. In the other limit, if its carbon can also become graphite with no barrier, which may be too easy, the precursor alone first goes on depositing at 325 °C in rev-vdW-DF2. Only bare C atoms and chains become graphite, so any other fragments can jam the face, and delay that by over 100 K.", "rev-vdW-DF2": 598.0, "r²SCAN+rVV10": 623.0, "optB88-vdW": 598.0}, {"member": "Ti(CH3)2Cp2", "note": "The precursor's carbon has no sink in the model's main runs, so any that stays shuts the face, and limits the growth by assumption. A lack of deposition by the precursor alone, or a window's upper end, is therefore no sign that it's stable. In the other limit, if its carbon can also become graphite with no barrier, which may be too easy, the precursor alone first goes on depositing at 375 °C in rev-vdW-DF2. Only bare C atoms and chains become graphite, so any other fragments can jam the face, and delay that by over 100 K.", "rev-vdW-DF2": 648.0, "r²SCAN+rVV10": 673.0, "optB88-vdW": 623.0, "RPBE": 773.0}, {"member": "Ti(CH3)Cl3", "note": "With shared crowding, 498 K. Any metal from the precursor by itself grows at this compound face's rates, though it would soon cover the face, so such growth may be false. The precursor's carbon has no sink in the model's main runs, so any that stays shuts the face, and limits the growth by assumption. A lack of deposition by the precursor alone, or a window's upper end, is therefore no sign that it's stable. In the other limit, if its carbon can also become graphite with no barrier, which may be too easy, the precursor alone first goes on depositing at 275 °C in rev-vdW-DF2. Only bare C atoms and chains become graphite, so any other fragments can jam the face, and delay that by over 100 K. TiCl3 leaves as fast as its vapour pressure in the model allows at 200 to 225 °C in r²SCAN+rVV10; 225 to 250 °C in optB88-vdW. That rate is an upper bound, and the pressure can be several powers of ten off, so any etching, onset or end of growth there is unsure.", "rev-vdW-DF2": 548.0, "r²SCAN+rVV10": 548.0, "optB88-vdW": 548.0, "RPBE": 598.0}, {"member": "Ti(CH3CH(CH3)O)4", "note": "Any metal from the precursor by itself grows at this compound face's rates, though it would soon cover the face, so such growth may be false. The precursor's carbon has no sink in the model's main runs, so any that stays shuts the face, and limits the growth by assumption. A lack of deposition by the precursor alone, or a window's upper end, is therefore no sign that it's stable. In the other limit, if its carbon can also become graphite with no barrier, which may be too easy, the precursor alone first goes on depositing at 300 °C in rev-vdW-DF2. Only bare C atoms and chains become graphite, so any other fragments can jam the face, and delay that by over 100 K. Near or below the simulated amounts of O*, DFT's layers rebuild the face or react, so their saturation is unsure, and a real face may go on reacting.", "rev-vdW-DF2": 573.0, "r²SCAN+rVV10": 723.0, "optB88-vdW": 548.0, "RPBE": 523.0}, {"member": "Ti(N(CH3)2)2Cl2", "note": "No temperature can be given in RPBE. With shared crowding, 823 K. Any metal from the precursor by itself grows at this compound face's rates, though it would soon cover the face, so such growth may be false. The precursor's carbon has no sink in the model's main runs, so any that stays shuts the face, and limits the growth by assumption. A lack of deposition by the precursor alone, or a window's upper end, is therefore no sign that it's stable. In the other limit, if its carbon can also become graphite with no barrier, which may be too easy, the precursor alone first goes on depositing at 500 °C in rev-vdW-DF2. Only bare C atoms and chains become graphite, so any other fragments can jam the face, and delay that by over 100 K. Near or below the simulated amounts of N*, DFT's layers rebuild the face or react, so their saturation is unsure, and a real face may go on reacting.", "rev-vdW-DF2": 773.0, "r²SCAN+rVV10": 773.0, "optB88-vdW": 823.0}, {"member": "Ti(N(CH3)2)3Cp", "note": "No temperature can be given in RPBE. As the precursor lands, a ligand already lets go of much of its hold on the metal, so its binding includes that, and its first barriers aren't those of the whole molecule. Whether a search finds such a form is partly chance, and can make similar precursors' binding differ by over 2 eV. The precursor's carbon has no sink in the model's main runs, so any that stays shuts the face, and limits the growth by assumption. A lack of deposition by the precursor alone, or a window's upper end, is therefore no sign that it's stable. In the other limit, if its carbon can also become graphite with no barrier, which may be too easy, the precursor alone first goes on depositing at 400 °C in rev-vdW-DF2. Only bare C atoms and chains become graphite, so any other fragments can jam the face, and delay that by over 100 K. Near or below the simulated amounts of N*, DFT's layers rebuild the face or react, so their saturation is unsure, and a real face may go on reacting.", "rev-vdW-DF2": 673.0, "r²SCAN+rVV10": 898.0, "optB88-vdW": 648.0}, {"member": "Ti(N(CH3)2)4", "note": "No temperature can be given in RPBE. With shared crowding, 623 K. The precursor's carbon has no sink in the model's main runs, so any that stays shuts the face, and limits the growth by assumption. A lack of deposition by the precursor alone, or a window's upper end, is therefore no sign that it's stable. In the other limit, if its carbon can also become graphite with no barrier, which may be too easy, the precursor alone first goes on depositing at 375 °C in rev-vdW-DF2. Only bare C atoms and chains become graphite, so any other fragments can jam the face, and delay that by over 100 K. Near or below the simulated amounts of N*, DFT's layers rebuild the face or react, so their saturation is unsure, and a real face may go on reacting.", "rev-vdW-DF2": 648.0, "r²SCAN+rVV10": 923.0, "optB88-vdW": 673.0}, {"member": "TiCpCl3", "note": "The precursor's carbon has no sink in the model's main runs, so any that stays shuts the face, and limits the growth by assumption. A lack of deposition by the precursor alone, or a window's upper end, is therefore no sign that it's stable. In the other limit, if its carbon can also become graphite with no barrier, which may be too easy, the precursor alone first goes on depositing at 425 °C in rev-vdW-DF2. Only bare C atoms and chains become graphite, so any other fragments can jam the face, and delay that by over 100 K.", "rev-vdW-DF2": 698.0, "r²SCAN+rVV10": 748.0, "optB88-vdW": 698.0, "RPBE": 748.0}], "agreement": {"all methods but RPBE": {"on_each_member's_sign": {"agree": 8, "disagree": 0}, "on_each_pair's_order": {"agree": 15, "disagree": 6, "too_close_to_tell": 7}}, "all methods": {"on_each_member's_sign": {"agree": 8, "disagree": 0}, "on_each_pair's_order": {"agree": 14, "disagree": 7, "too_close_to_tell": 7}}, "r²SCAN+rVV10 against rev-vdW-DF2": {"on_each_member's_sign": {"agree": 8, "disagree": 0}, "on_each_pair's_order": {"agree": 16, "disagree": 4, "too_close_to_tell": 8}, "mean_difference": 93.8, "mean_absolute_difference_as_percent_of_the_mean_size": 14.5, "mean_absolute_difference_in_changes_between_members_as_percent_of_their_mean_size": 142.3}, "optB88-vdW against rev-vdW-DF2": {"on_each_member's_sign": {"agree": 8, "disagree": 0}, "on_each_pair's_order": {"agree": 20, "disagree": 0, "too_close_to_tell": 8}, "mean_difference": 0.0, "mean_absolute_difference_as_percent_of_the_mean_size": 2.9, "mean_absolute_difference_in_changes_between_members_as_percent_of_their_mean_size": 35.1}, "RPBE against rev-vdW-DF2": {"on_each_member's_sign": {"agree": 4, "disagree": 0}, "on_each_pair's_order": {"agree": 4, "disagree": 0, "too_close_to_tell": 2}, "mean_difference": 43.8, "mean_absolute_difference_as_percent_of_the_mean_size": 11.1, "mean_absolute_difference_in_changes_between_members_as_percent_of_their_mean_size": 100.0}}}, {"quantity": "the width of the film's window of self-limited growth up to 400 °C, in K (25 for each temperature in it)", "methods_and_checks": ["Our own mean-field simulations of thermal ALD on one face of the film, every 25 °C from 50 to 650 °C, with rate constants from plane-wave DFT: rev-vdW-DF2's structures and vibrations, and each functional's single points. Doses are 10 Pa of the precursor for 2 s and 100 Pa of each co-reactant for 10 s. optB88-vdW is close kin to rev-vdW-DF2, and RPBE has no dispersion, which can give a molecule a false barrier to landing. The model has only the film's own surface and buries free carbon only where a quantity says so, so it can miss the decomposition that ends a real window. It assumes that by-products never return, so that an uphill cycle can run, that a dose of Si or B limits itself, and that just one layer of a compound film can react in a cycle, and mixes freely. It also assumes that H and a co-reactant's own species don't crowd the precursor's, though in DFT's layers they do. Many windows rest on that, so a note gives rev-vdW-DF2's value with shared crowding where it differs. Each cycle has its own list of steps, whose choice can change a carbon-bearing precursor's growth hundreds of times, and decide whether there is any. A full layer can jam, since a step's products need their whole size in it, which can give a false lack of growth. Growth can be very sensitive to those sizes: making one residue 7% smaller cut one cycle's a hundredfold, and giving fragments that differ only in H their own sizes, in place of one, moved some onsets by over 200 K, in several functionals alike. Growth counts as the film's where it's near its composition, the precursor doesn't go on depositing with its residues, and no one foreign solid stays favoured, with over one atom a nm² of its foreign elements on the face, through all the doses (in unlimited growth, the precursor's) of the last cycle, or of most of the last ones where they swing. One usually is after some dose, so a real film may be impure. Growth doesn't count as self-limited where a longer dose of the precursor, or of a co-reactant with Al or Zn, was found to raise the deposit steeply, to several layers. All four functionals put every checked deposition from a halide, a carbonyl or RuO4 too far uphill, by about half of its enthalpy's mean size, so a lack of growth, or etching, may be false even where they agree. This model missed our pass mark against published processes (70% of each outcome right, and temperatures within 50 K, better than guessing their median and 75% in order). So did an earlier version, whose cases guided its changes. It ran at its own doses, on flat faces, and is fitted to no case, but wasn't built blind to any. Growth counted, self-limited or not, at any temperature that the paper tried, unless one foreign solid stayed favoured. The figures are rev-vdW-DF2's. Its new cases are too few for a pass. Of 6 processes that grew the metal, it grew it in 3, but all of those are just old cases with one more dose. In 6 that grew an oxide or a nitride, it grew no metal, but nothing else either. For 7 precursors, its temperatures of decomposition were a mean 219 K from the published ones (42% of the absolute temperature; +162 K with its sign), or 120 K (23%; +40 K) if their carbon can become graphite, against 85 K for guessing their median. Many of the published ones are only upper bounds, and one is disputed. On the old cases, which are no test of the changes, it grew the metal in 19 of the 24 that did (RPBE in 4, and rev-vdW-DF2 in 2 if every adsorbate crowds every other), and wrongly in 3 of the 11 that didn't. It was off by 78 K (16%; +58 K) in 18 lowest reported temperatures of growth, against 47 K for guessing, and by 267 K (50%; +255 K) in 8 of decomposition, or 126 K (24%; +37 K) with graphite, against 86 K. Temperatures outside 50 to 650 °C count as those ends, and without graphite 9 of the 15 precursors didn't decompose below 650 °C. Most of the processes that grew the metal burn the ligands of Ru, Rh or Ir, and none confirms the model's growth from a chloride, or of a silicide or an aluminide. The model also missed our pass mark on published processes for Co, Cu, Ni, Pt, W and four nitrides, with no silicide or aluminide among them. They were listed beforehand, but the model was then changed after runs on closely related cycles, and a few weren't calculated. In rev-vdW-DF2 it grew the metal in 13 of 15 that did (7 if every adsorbate crowds every other, and 4 in RPBE), though two of those were only a Cu precursor's own decomposition. The count stayed at 13 until more of nitrogen's steps were added, which made it 14, but that came after these results had been seen, so the gain is no test. It grew the metal in just 2 of 12 more that had been set aside as poorer tests. It grew a conducting nitride in 2 of 10 that did, and only from 450 °C. Of 28 that gave an oxide, another nitride or nothing, it wrongly grew the conductor in 11 (4 with that crowding), and nothing in 14. With O₂ or O₃ as the only co-reactant, all 12 processes of Co, Cu, Ni and W really gave oxides, but it gave the metal in 7. It was off by a mean 122 K (23% of the absolute temperature; +89 K with its sign) in 11 lowest reported temperatures of growth, most of all on the nitrides, against 79 K for guessing their median. In 11 temperatures of decomposition, many only bounds and none on Cu or Ni, it was off by 264 K (51%; +264 K), or 135 K (26%; +84 K) with graphite, against 66 K. Those figures count as 650 °C the 2 that didn't grow below that, and the 7 that didn't decompose (1 with graphite)."], "members": [{"member": "Ti(C6H6)2", "note": "The precursor's carbon has no sink in the model's main runs, so any that stays shuts the face, and limits the growth by assumption. A lack of deposition by the precursor alone, or a window's upper end, is therefore no sign that it's stable. In the other limit, if its carbon can also become graphite with no barrier, which may be too easy, the precursor alone first goes on depositing at 325 °C in rev-vdW-DF2. Only bare C atoms and chains become graphite, so any other fragments can jam the face, and delay that by over 100 K. ", "rev-vdW-DF2": 0.0, "r²SCAN+rVV10": 0.0, "optB88-vdW": 0.0, "RPBE": 0.0}, {"member": "Ti(CH3)2Cp2", "note": "The precursor's carbon has no sink in the model's main runs, so any that stays shuts the face, and limits the growth by assumption. A lack of deposition by the precursor alone, or a window's upper end, is therefore no sign that it's stable. In the other limit, if its carbon can also become graphite with no barrier, which may be too easy, the precursor alone first goes on depositing at 375 °C in rev-vdW-DF2. Only bare C atoms and chains become graphite, so any other fragments can jam the face, and delay that by over 100 K. At 375 °C in rev-vdW-DF2; 375 °C in optB88-vdW the cycles don't settle, but swing, and their mean is given. Such swings need the model's uniform layer, and may not be real.", "rev-vdW-DF2": 0.0, "r²SCAN+rVV10": 0.0, "optB88-vdW": 0.0, "RPBE": 0.0}, {"member": "Ti(CH3)Cl3", "note": "Any metal from the precursor by itself grows at this compound face's rates, though it would soon cover the face, so such growth may be false. The precursor's carbon has no sink in the model's main runs, so any that stays shuts the face, and limits the growth by assumption. A lack of deposition by the precursor alone, or a window's upper end, is therefore no sign that it's stable. In the other limit, if its carbon can also become graphite with no barrier, which may be too easy, the precursor alone first goes on depositing at 275 °C in rev-vdW-DF2. Only bare C atoms and chains become graphite, so any other fragments can jam the face, and delay that by over 100 K. TiCl3 leaves as fast as its vapour pressure in the model allows at 175 to 225 °C in rev-vdW-DF2; 200 to 250 °C in r²SCAN+rVV10; 225 to 275 °C in optB88-vdW. That rate is an upper bound, and the pressure can be several powers of ten off, so any etching, onset or end of growth there is unsure. Growth counts as self-limited at 375 to 450 °C in optB88-vdW, but may not be saturated, since at up to 100 K less the deposit rises steeply with a longer dose. At 250 and 375 °C in r²SCAN+rVV10 the cycles don't settle, but swing, and their mean is given. Such swings need the model's uniform layer, and may not be real. Whether the film grows up to 400 °C in rev-vdW-DF2 is reversed if a metal atom can join or leave the film with one halogen, as at a kink. In rev-vdW-DF2 at 250 and 350 to 400 °C a dose converts or removes nearly all of the main solid in the one layer within reach, so with a deeper reach it might go on.", "rev-vdW-DF2": 0.0, "r²SCAN+rVV10": 0.0, "optB88-vdW": 0.0, "RPBE": 0.0}, {"member": "Ti(CH3CH(CH3)O)4", "note": "Any metal from the precursor by itself grows at this compound face's rates, though it would soon cover the face, so such growth may be false. The precursor's carbon has no sink in the model's main runs, so any that stays shuts the face, and limits the growth by assumption. A lack of deposition by the precursor alone, or a window's upper end, is therefore no sign that it's stable. In the other limit, if its carbon can also become graphite with no barrier, which may be too easy, the precursor alone first goes on depositing at 300 °C in rev-vdW-DF2. Only bare C atoms and chains become graphite, so any other fragments can jam the face, and delay that by over 100 K. Near or below the simulated amounts of O*, DFT's layers rebuild the face or react, so their saturation is unsure, and a real face may go on reacting.", "rev-vdW-DF2": 0.0, "r²SCAN+rVV10": 0.0, "optB88-vdW": 0.0, "RPBE": 0.0}, {"member": "Ti(N(CH3)2)2Cl2", "note": "Any metal from the precursor by itself grows at this compound face's rates, though it would soon cover the face, so such growth may be false. The precursor's carbon has no sink in the model's main runs, so any that stays shuts the face, and limits the growth by assumption. A lack of deposition by the precursor alone, or a window's upper end, is therefore no sign that it's stable. In the other limit, if its carbon can also become graphite with no barrier, which may be too easy, the precursor alone first goes on depositing at 500 °C in rev-vdW-DF2. Only bare C atoms and chains become graphite, so any other fragments can jam the face, and delay that by over 100 K. Near or below the simulated amounts of N*, DFT's layers rebuild the face or react, so their saturation is unsure, and a real face may go on reacting.", "rev-vdW-DF2": 0.0, "r²SCAN+rVV10": 0.0, "optB88-vdW": 0.0, "RPBE": 0.0}, {"member": "Ti(N(CH3)2)3Cp", "note": "As the precursor lands, a ligand already lets go of much of its hold on the metal, so its binding includes that, and its first barriers aren't those of the whole molecule. Whether a search finds such a form is partly chance, and can make similar precursors' binding differ by over 2 eV. The precursor's carbon has no sink in the model's main runs, so any that stays shuts the face, and limits the growth by assumption. A lack of deposition by the precursor alone, or a window's upper end, is therefore no sign that it's stable. In the other limit, if its carbon can also become graphite with no barrier, which may be too easy, the precursor alone first goes on depositing at 400 °C in rev-vdW-DF2. Only bare C atoms and chains become graphite, so any other fragments can jam the face, and delay that by over 100 K. Near or below the simulated amounts of N*, DFT's layers rebuild the face or react, so their saturation is unsure, and a real face may go on reacting.", "rev-vdW-DF2": 0.0, "r²SCAN+rVV10": 0.0, "optB88-vdW": 0.0, "RPBE": 0.0}, {"member": "Ti(N(CH3)2)4", "note": "The precursor's carbon has no sink in the model's main runs, so any that stays shuts the face, and limits the growth by assumption. A lack of deposition by the precursor alone, or a window's upper end, is therefore no sign that it's stable. In the other limit, if its carbon can also become graphite with no barrier, which may be too easy, the precursor alone first goes on depositing at 375 °C in rev-vdW-DF2. Only bare C atoms and chains become graphite, so any other fragments can jam the face, and delay that by over 100 K. Near or below the simulated amounts of N*, DFT's layers rebuild the face or react, so their saturation is unsure, and a real face may go on reacting.", "rev-vdW-DF2": 0.0, "r²SCAN+rVV10": 0.0, "optB88-vdW": 0.0, "RPBE": 0.0}, {"member": "TiBr4", "note": "With shared crowding, 0 K. Up to 400 °C the film is etched as TiBr3 in only some functionals (400 °C in r²SCAN+rVV10; 325 to 400 °C in RPBE), so that may be their error.", "r²SCAN+rVV10": 0.0, "optB88-vdW": 0.0, "RPBE": 0.0}, {"member": "TiCl4", "note": "TiCl3 leaves as fast as its vapour pressure in the model allows at 200 to 225 °C in r²SCAN+rVV10. That rate is an upper bound, and the pressure can be several powers of ten off, so any etching, onset or end of growth there is unsure.", "rev-vdW-DF2": 0.0, "r²SCAN+rVV10": 0.0, "optB88-vdW": 0.0, "RPBE": 0.0}, {"member": "TiCpCl3", "note": "The precursor's carbon has no sink in the model's main runs, so any that stays shuts the face, and limits the growth by assumption. A lack of deposition by the precursor alone, or a window's upper end, is therefore no sign that it's stable. In the other limit, if its carbon can also become graphite with no barrier, which may be too easy, the precursor alone first goes on depositing at 425 °C in rev-vdW-DF2. Only bare C atoms and chains become graphite, so any other fragments can jam the face, and delay that by over 100 K. ", "rev-vdW-DF2": 0.0, "r²SCAN+rVV10": 0.0, "optB88-vdW": 0.0, "RPBE": 0.0}, {"member": "TiF4", "note": "TiF3 leaves as fast as its vapour pressure in the model allows at 275 to 300 °C in rev-vdW-DF2; 375 to 425 °C in r²SCAN+rVV10; 325 to 350 °C in optB88-vdW. That rate is an upper bound, and the pressure can be several powers of ten off, so any etching, onset or end of growth there is unsure.", "rev-vdW-DF2": 0.0, "r²SCAN+rVV10": 0.0, "optB88-vdW": 0.0, "RPBE": 0.0}, {"member": "TiI4", "note": "Up to 400 °C the film is etched as TiI3 (which is assumed to be as volatile as TiBr3) in only some functionals (400 °C in r²SCAN+rVV10; 325 to 400 °C in RPBE), so that may be their error. Whether the film grows up to 400 °C in rev-vdW-DF2 is reversed if a metal atom can join or leave the film with one halogen, as at a kink.", "rev-vdW-DF2": 0.0, "r²SCAN+rVV10": 0.0, "optB88-vdW": 0.0, "RPBE": 0.0}]}]}